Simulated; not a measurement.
{"subject": "The ideal tensile strength of the Σ11 (332)[1-10] symmetric tilt boundary of Mo (bcc)", "series": ["Tensile strength of grain boundaries in Mo (bcc): symmetric tilt about [1-10]", "Tensile strength of grain boundaries in Mo (bcc): the misorientation of the (113) twin, on other planes through [1-10]", "Tensile strength of the Σ11 (332)[1-10] symmetric tilt boundary in bcc crystals"], "method": "Plane-wave PAW DFT in VASP 6.6.1 (our patched build, which its runs name), at 0 K, without vibrations or spin–orbit coupling. A periodic bicrystal is stretched along its boundaries' normal, with its width held at the bulk's and no shear strain, and its atoms are relaxed at each step. The strength is the highest normal stress on that path. r²SCAN, PBEsol and RPBE each have a path of their own, on their own lattice and with their own random shaking. The cell is too small for a crack or a dislocation to start locally, so this is an ideal strength, far above a real one. The cell has 38 sites, is 4.5 Å across at its narrowest, and has two equivalent boundaries about 13 Å apart. Their starting form was proposed by a search on potentials, relaxed by DFT in our DFT code, and scaled to VASP's lattice. Strains count from that clean cell's height. The steps are of 3% strain, until the stress has fallen by a fifth, or for three steps after its highest. A bicrystal goes on past such a fall while it has slid more than it has opened, and for up to six steps after its highest while its stress is rising again. Two more, of 1.5% and 0.75%, then start from the highest point so far, and from any earlier peak that it fell a fifth from. Each step's start is shaken by 0.02 Å, and relaxed without symmetry, by an optimiser of ours, to 0.008 eV/Å, or until its stress is 30% under the highest. So a stress that is marked as not fully relaxed shows only where we stopped, and might have fallen to nothing. No test for saddles follows, and the highest point usually lies slightly past an instability. The perfect crystal is stretched along the same direction, but unshaken and in its smallest cell, so no slip or longer wave can lower its strength. The datasets are Mo_sv, the cutoff is 450 eV, and the Gaussian smearing is 0.15 eV. The bicrystal's mesh is 6×6×1. Stresses are corrected for the basis's own (Pulay) stress, which was found from the bulk's energies, and is +0.2 GPa in r²SCAN. The k-points that are listed for the lattice's runs are counted before the crystal's symmetry reduced them. The paths have no spin. r²SCAN's highest point is also solved from a start with parallel moments on its transition metals, though a rough first run in PBEsol can remove weak ones.", "known_errors": "In our tests, other shaking and a finer k-mesh changed 15 strengths of six boundaries by a median 2%, but one by over 10% (Cu with Bi), and moved Cu's stresses before the peak by up to 9% of its strength, and Al's by about 5%. Merely rerunning an Ir boundary that rearranges changed its strength by up to 12%. Doubling the cell's narrow side lowered the strength of Mo's Σ5 (310) by 11%, and made the Σ3 (111) of Mo and W give way sooner too, but didn't change that of NiAl's Σ5 (310). A second code, our DFT code, with the unstretched cell's height and shear relaxed, gave seven r²SCAN strengths from 5% lower to 0.5% higher. ", "lab_check": "Ideal strengths of grain boundaries have no lab check, as real ones fail from flaws at far lower stresses.", "the_perfect_crystal": {"strain_percent_and_stress_GPa": {"r²SCAN": [[0.0, -0.1], [3.0, 11.0], [6.0, 19.7], [9.0, 26.4], [12.0, 31.5], [15.0, 35.4], [18.0, 38.6], [21.0, 41.2], [24.0, 43.0], [27.0, 44.4], [30.0, 45.4], [33.0, 45.8], [34.5, 45.8], [35.25, 45.7], [36.0, 45.7], [39.0, 45.2], [42.0, 44.6]], "PBEsol": [[0.0, -0.2], [3.0, 11.3], [6.0, 20.3], [9.0, 26.9], [12.0, 32.3], [15.0, 36.5], [18.0, 39.7], [21.0, 42.2], [24.0, 44.1], [27.0, 45.5], [30.0, 46.3], [33.0, 46.5], [33.75, 46.5], [34.5, 46.4], [36.0, 46.2], [39.0, 45.8], [42.0, 45.4]], "RPBE": [[0.0, -0.2], [3.0, 10.1], [6.0, 18.0], [9.0, 23.9], [12.0, 28.6], [15.0, 32.2], [18.0, 35.0], [21.0, 37.1], [24.0, 38.7], [27.0, 39.9], [30.0, 40.6], [33.0, 40.8], [33.75, 40.7], [34.5, 40.7], [36.0, 40.5], [39.0, 40.0], [42.0, 39.6]]}, "strength_GPa": {"r²SCAN": 45.8, "PBEsol": 46.5, "RPBE": 40.8}, "r²SCAN_at_the_highest_stress": {"mean_sideways_stress_GPa": 30.1, "shear_stress_on_the_plane_GPa": 1.8}}, "the_boundary": {"strain_percent_and_stress_GPa": {"r²SCAN": [[0.0, -0.4], [3.0, 9.2], [6.0, 16.7], [9.0, 22.4], [12.0, 26.1], [13.5, 27.1], [14.25, 27.2], [15.0, 17.5, "not fully relaxed"]], "PBEsol": [[0.0, -0.3], [3.0, 9.5], [6.0, 17.3], [9.0, 23.3], [12.0, 27.6], [15.0, 29.7], [15.75, 15.3, "not fully relaxed"], [16.5, 18.5, "not fully relaxed"], [18.0, 20.0, "not fully relaxed"]], "RPBE": [[0.0, -0.7], [3.0, 8.1], [6.0, 15.0], [9.0, 20.3], [12.0, 23.8], [13.5, 24.7], [14.25, 24.8], [15.0, 13.1, "not fully relaxed"]]}, "strength_GPa": {"r²SCAN": 27.2, "PBEsol": 29.7, "RPBE": 24.8}, "r²SCAN_at_the_highest_stress": {"mean_sideways_stress_GPa": 17.7, "shear_stress_on_the_plane_GPa": 0.0}, "r²SCAN_structures": {"most_stretched_bond": {"atoms": "Mo–Mo", "length_A": {"at_0_percent": 2.54, "at_the_highest_stress": 3.2}, "its_nearer_atom_from_a_boundary_A": 0.7}, "roomiest_hole": {"at_0_percent": {"radius_to_the_nearest_nucleus_A": 2.0, "that_atom's_first_distance_from_a_boundary_A": 1}, "at_the_highest_stress": {"radius_to_the_nearest_nucleus_A": 2.4, "that_atom's_first_distance_from_a_boundary_A": 1}, "at_15_percent_not_fully_relaxed": {"radius_to_the_nearest_nucleus_A": 2.7, "that_atom's_first_distance_from_a_boundary_A": 1}}, "largest_sideways_slip_between_neighbours_A": {"at_the_highest_stress": 0.1, "at_15_percent_not_fully_relaxed": 0.1}}}, "result": {"strength_GPa": {"r²SCAN": 27.2, "PBEsol": 29.7, "RPBE": 24.8}, "change_from_the_perfect_crystal_percent": {"r²SCAN": -40.6, "PBEsol": -36.2, "RPBE": -39.3}, "agreement": "The methods span 17% of the highest strength. In r²SCAN, PBEsol and RPBE it's weaker than the perfect crystal."}, "structure": {"about": "The bicrystal at its highest stress, relaxed in r²SCAN, in Cartesian Å. Its boundaries began near 0.5 and 0.0 of its height.", "cell": [[4.462, 0.0, 0.0], [0.0, 5.232, 0.0], [0.0, 0.0, 29.709]], "atoms": ["Mo 0.01 1.15 0.87", "Mo 2.24 5.03 1.60", "Mo 0.01 3.48 2.31", "Mo 2.24 2.07 3.00", "Mo 0.01 0.63 3.78", "Mo 2.24 4.46 4.50", "Mo 0.01 2.99 5.23", "Mo 2.24 1.57 5.95", "Mo 0.01 0.13 6.71", "Mo 2.24 3.93 7.43", "Mo 0.01 2.49 8.15", "Mo 2.24 1.05 8.90", "Mo 0.01 4.87 9.62", "Mo 2.24 3.39 10.36", "Mo 0.01 1.99 11.07", "Mo 2.24 0.55 11.85", "Mo 0.01 4.37 12.55", "Mo 2.24 2.83 13.25", "Mo 0.01 1.48 13.98", "Mo 0.01 4.09 15.73", "Mo 2.24 0.21 16.46", "Mo 0.01 1.75 17.16", "Mo 2.24 3.16 17.86", "Mo 0.01 4.60 18.64", "Mo 2.24 0.77 19.35", "Mo 0.01 2.24 20.09", "Mo 2.24 3.66 20.81", "Mo 0.01 5.10 21.57", "Mo 2.24 1.30 22.28", "Mo 0.01 2.74 23.00", "Mo 2.24 4.18 23.76", "Mo 0.01 0.36 24.48", "Mo 2.24 1.84 25.22", "Mo 0.01 3.24 25.93", "Mo 2.24 4.68 26.71", "Mo 0.01 0.86 27.40", "Mo 2.24 2.40 28.11", "Mo 0.01 3.75 28.84"]}, "run_times": ["r²SCAN stresses of the perfect crystal, for its lattice, in VASP (1 atoms): 109 s on 16 vCPUs (AMD EPYC).", "PBEsol stresses of the perfect crystal, for its lattice, in VASP (1 atoms): 48 s on 16 vCPUs (AMD EPYC).", "RPBE stresses of the perfect crystal, for its lattice, in VASP (1 atoms): 51 s on 16 vCPUs (AMD EPYC).", "r²SCAN relaxation in VASP, 8 runs (38 atoms): 892 to 2,374 s each on 32 vCPUs (AMD EPYC, Intel Xeon).", "r²SCAN single point from other starting moments in VASP (38 atoms): 1,023 s on 32 vCPUs (AMD EPYC).", "PBEsol relaxation in VASP, 9 runs (38 atoms): 370 to 2,492 s each on 32 vCPUs (AMD EPYC, Intel Xeon).", "RPBE relaxation in VASP, 8 runs (38 atoms): 479 to 1,424 s each on 32 vCPUs (AMD EPYC, Intel Xeon).", "r²SCAN relaxation in VASP, 17 runs (1 atoms): 71 to 156 s each on 16 vCPUs (AMD EPYC, Intel Xeon).", "r²SCAN single point from other starting moments in VASP (1 atoms): 174 s on 16 vCPUs (AMD EPYC).", "PBEsol relaxation in VASP, 17 runs (1 atoms): 26 to 50 s each on 16 vCPUs (AMD EPYC, Intel Xeon).", "RPBE relaxation in VASP, 17 runs (1 atoms): 27 to 68 s each on 16 vCPUs (AMD EPYC, Intel Xeon)."]}